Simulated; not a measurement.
{"formula": "HfVAt6", "space_group": "P-31m", "property": "magnetic ground state among collinear orders", "method": {"name": "r²SCAN+rVV10", "program": "dft", "known_error": "On insulators without a U in our tests, it told rightly whether a magnet has a net moment or is an antiferromagnet in 124 of 135, missed measured ordered moments by 0.4 μB on average, and gave an order to 9 of 22 that really have none."}, "notes": ["The moments are spins alone, and a site's is that within a sphere whose radius is about 0.4 of its atom's shortest bond.", "The values with spin–orbit coupling rest on a further run, with no atom moved and the spins started along c. All the others leave it out.", "Nearly all the compounds of At from which the hull is built are copies of like elements' compounds, so a missing competing phase is likelier than usual.", "Spin–orbit coupling, left out unless a result names it, is strong in At. In our r²SCAN tests it raised four astatides' formation energies by 0.2 eV per At atom, lowered KAtF₄'s by as much, and narrowed the astatides' gaps by up to 0.9 eV.", "Without a U, the gap in r²SCAN+rVV10 of a compound with moments on an open d shell can be several times too narrow.", "With spin–orbit coupling a gap in r²SCAN+rVV10 is usually too narrow, so it needn't be nearer the real one than the gap without."], "caution": "Some of these results are doubtful; see the notes after them.", "values": {"magnetic_order": "antiferromagnetic", "kind_of_order_is_decided_in_this_method": true, "net_moment_μB_per_formula_unit": 0.0, "site_moments_μB": {"V": [2.58, -2.58]}, "with_spin_orbit": {"sizes_of_spin_moments_μB": {"V": 2.59}}, "without_it_on_the_same_k_points": {"sizes_of_spin_moments_μB": {"V": 2.58}}, "list_of_orders": [{"order": "the ground state's order (spins opposed in all of the V–V pairs at 6.85 Å and none at 7.35 Å)", "energy_meV_per_magnetic_atom": -34}, {"order": "spins opposed in all of the V–V pairs at 6.85 Å and 2/3 at 7.35 Å", "energy_meV_per_magnetic_atom": -33}, {"order": "spins opposed in none of the V–V pairs at 6.85 Å and 2/3 at 7.35 Å", "energy_meV_per_magnetic_atom": -0.7}, {"order": "parallel spins", "energy_meV_per_magnetic_atom": 0}]}, "structure": {"cell": {"a": 7.357, "c": 6.821}, "sites": [["Hf", "1a", 0, 0, 0], ["V", "1b", 0, 0, 0.5], ["At", "6k", 0.3238, 0, 0.2523]], "relaxed_in": "r²SCAN+rVV10", "starting_structure": "a guess, made by putting other elements into another crystal's structure, with its cell estimated from like compounds, by learned potentials and a fit to DFT's volumes"}, "ground_state": {"method": "r²SCAN+rVV10", "program": "dft", "energy_above_hull_meV_per_atom": 0}, "notes_on_the_results": {"notes": ["By their coarse meshes of k-points, the list's energies can be several meV off.", "Spins are opposed in all of the V–V pairs at 6.82 Å and in none at 7.36 Å. The spins form alternating (001) layers, 6.8 Å apart. With its spins parallel, the net moment is 3.00 μB per formula unit, which counts the spin outside the spheres too.", "This is the lowest state found from five collinear starts. The list's distances and energies, per V, are from rougher runs with fewer k-points, on the structure relaxed from parallel spins. With the two compared states relaxed and with the full k-points, this state lies 35 meV per V below parallel spins. The list leaves out the state without moments, which lies at +1904.", "The ground state's band edges weren't searched for again with spin–orbit coupling, so its gap with that may be too wide."]}}